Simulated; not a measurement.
{"formula": "TlSeO3", "space_group": "P2_1/c", "property": "Bader charges", "method": {"name": "r²SCAN, with Bader's analysis of the density", "program": "our DFT code", "known_error": "In our tests on over 100 crystals, our DFT code's and VASP's mean charges of an element differed by 0.01 e in the median, and by about 0.3 e at most, in perchlorates, where our DFT code's match a calculation with all the electrons."}, "notes": ["Sites are numbered by element in the order of the structure's list, and are given only where an element's atoms differ by 0.05 e or more.", "A Bader charge is not an oxidation state: in a salt it's usually smaller, and in an alloy it also counts how the atoms share the space.", "Our own script averages the atoms' charges, and gives any maximum of the density on a bond between two like atoms of a non-metal or metalloid to those atoms.", "The values leave out spin–orbit coupling.", "The remaining notes are on the crystal's structure and ground state.", "The gap in r²SCAN is typically 20 to 30% too narrow, by our tests."], "caution": "The crystal's structure or ground state is in some doubt; see the notes after the results.", "values": {"mean_charges_e": {"Tl": 1.28, "Se": 2.06, "O": -1.11}, "charges_of_unlike_sites_e": {"Tl1": 0.82, "Tl2": 1.74}, "mean_basin_volumes_Å3": {"Tl": 22.0, "Se": 15.4, "O": 15.0}}, "structure": {"cell": {"a": 5.595, "b": 6.756, "c": 10.351, "beta": 122.63}, "sites": [["Tl", "2a", 0, 0, 0], ["Tl", "2d", 0.5, 0, 0.5], ["Se", "4e", 0.2339, 0.0411, 0.7415], ["O", "4e", 0.0804, 0.6427, 0.905], ["O", "4e", 0.3129, 0.1939, 0.8896], ["O", "4e", 0.4662, 0.1258, 0.695]], "relaxed_in": "r²SCAN", "starting_structure": "a guess, made by putting other elements into another crystal's structure, and relaxing or resizing it with learned potentials"}, "ground_state": {"method": "r²SCAN", "program": "our DFT code", "energy_above_hull_meV_per_atom": 0, "magnetic_order": "none"}, "notes_on_the_results": {"notes": ["The remaining notes are on the crystal's structure and ground state.", "Learned potentials relaxed some other structures of this formula and put them higher, and DFT didn't calculate them, so one may still be lower."]}, "run_times": {"this_property": ["Our DFT code, r²SCAN single point with Bader charges (20 atoms, 120 k-points): 15 s on 16 vCPUs (Intel Xeon)."]}}